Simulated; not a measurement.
{"material": "P-3m1 SrMg₂N₂(0001) on P6₁ In₂Se₃(10-10)", "family": "junctions of semiconductors and insulators", "design": {"substrate": "In2Se3", "film": "SrMg2N2", "fit": 1}, "method": "One abrupt interface between two stoichiometric slabs in vacuum, at 0 K, with the film strained to the substrate. Indices are on the axes of each space group's standard setting. Each crystal was relaxed beforehand in r²SCAN+rVV10 in VASP. The learned potential PET-MAD ranked its faces and endings, and with D3 chose the arrangement, and but for magnetic metals and some other magnets set the film's thinning and inner displacements and each slab's far face, which DFT holds as they are. r²SCAN+rVV10 in our DFT code (PAW, 480 eV, dipole correction) relaxed up to 6 Å on each side of the interface, and the same atoms of each slab alone, for up to three pairs of endings. The values are those of the pair with the highest work of separation less the cost of its two cuts, which is the potential's less what the bare slabs gain in DFT. Band edges are those of the unstrained bulk crystals in HSE06, plus any spin–orbit shift from r²SCAN in VASP, lined up by the atoms' potentials in each slab's middle, and followed to the interface along any field there.", "check_against_measurements": {"summary": "The valence offsets were compared with published measurements on 103 pairs, whatever face was measured, and the conduction offsets on 40, many of them derived from measured gaps. They were 0.91 and 0.93 eV off (root mean square). Half of the valence offsets were within 0.38 eV, but 19 missed by over 1 eV, and the worst by 3.9 eV. Sorted afterwards, those with a face that is said to be made neutral by a partly filled plane, or with a warning of a field, did no better than predicting no change, and those with a gap of over 6 eV were about 1.2 eV off. The work and the dipole are unchecked. About a fifth of the library was added after this comparison: most of its magnets, ordered alloys and semimetals, every crystal of over 24 atoms, and those with Pr, Nd or a noble gas.", "properties": {"valence offset": {"bar": "missed, with a mean error in a change of 0.92 eV, against a bar of 0.35 and 1.76 for predicting no change", "least_change_taken_as_resolved": "0.95 eV"}, "conduction offset": {"bar": "missed, with a mean error in a change of 0.70 eV, against a bar of 0.35 and 1.42 for predicting no change", "least_change_taken_as_resolved": "0.95 eV"}}}, "warnings": ["Only those faces of In₂Se₃ that have small cells were tried, so it may have one of lower energy.", "Nothing tests how far the two crystals would react in time, or whether this interface could be grown. Other faces, endings or oxygen contents can give very different values."], "substrate": {"formula": "In2Se3", "space_group": "P6_1", "lattice_lengths_A": [7.203, 7.203, 19.316], "face": "(10-10)", "cells_in_the_ending": 1, "outer_planes_before_relaxing": "In₂Se₄, In₂Se₂ at 0.4 Å, Se₃ at 2.0 Å, In₄Se at 2.3 Å", "on_the_relaxed_bare_face": "each element's outermost atom lies at a depth of 0.0 Å for Se and 1.0 Å for In", "hse06_gap_eV": 1.86, "r2scan_rvv10_gap_without_spin_orbit_coupling_eV": 1.48, "spin_orbit_coupling_included": true, "bare_ionisation_energy_eV": 6.36, "bare_electron_affinity_eV": 4.5}, "film": {"formula": "SrMg2N2", "space_group": "P-3m1", "lattice_lengths_A": [3.603, 3.603, 6.334], "face": "(0001)", "cells_in_the_ending": 1, "outer_planes_before_relaxing": "Mg, N at 0.6 Å, Sr at 2.3 Å", "on_the_relaxed_bare_face": "each element's outermost atom lies at a depth of 0.0 Å for Mg, 0.6 Å for N and 2.3 Å for Sr", "note": "The lattice lengths are the unstrained crystal's, and the bare levels the strained film's.", "hse06_gap_eV": 2.95, "r2scan_rvv10_gap_without_spin_orbit_coupling_eV": 2.42, "spin_orbit_coupling_included": true, "bare_ionisation_energy_eV": 4.09, "bare_electron_affinity_eV": 1.14}, "fit": "12 cells of SrMg₂N₂(0001) on 1 of In₂Se₃(10-10), with [11-20] along [1-210], in 139.1 Å² and 300 atoms; the film is strained by +3.2% and +0.0% in the plane and −0.7% along its normal", "values": {"valence_offset_eV": 0.35, "conduction_offset_eV": 1.43, "work_of_separation_J_per_m2": 0.82, "shortest_distance_across_A": 2.16, "interface_dipole_eV": -1.92, "alignment": "staggered (type II), with the lower conduction edge in In₂Se₃ and the higher valence edge in SrMg₂N₂"}, "standard_errors": {}, "definitions": {"valence_offset_eV": "The film's valence edge less the substrate's.", "conduction_offset_eV": "The film's conduction edge less the substrate's.", "work_of_separation_J_per_m2": "The energy to part the interface into two relaxed slabs, with the film still strained.", "shortest_distance_across_A": "The shortest distance between an atom of the substrate and one of the film.", "interface_dipole_eV": "How far joining raises the film's levels against the substrate's, from where a common vacuum level puts them."}, "search": ["the learned potential PET-MAD, with D3's dispersion, relaxed 32 placings of 2 pairs of endings, and has a work of separation of 0.91 J/m² for this one", "In₂Se₃ ends, before relaxing and in one cell of its face, in In₂Se₄, In₂Se₂ at 0.4 Å, Se₃ at 2.0 Å, In₄Se at 2.3 Å", "SrMg₂N₂ ends, before relaxing and in one cell of its face, in Mg, N at 0.6 Å, Sr at 2.3 Å"], "other_endings": ["in the same DFT with In₂Se₃ ending in Se₂, In₂Se at 0.5 Å, In₂Se₂ at 2.3 Å, In₂Se₄ at 2.6 Å (the cut goes through a plane of Se₃, and leaves it partly filled, with Se₂), which ranks 0.18 J/m² behind: valence offset +0.48 eV, conduction offset +1.56 eV, dipole −1.35 eV and work of separation 0.66 J/m², with a bare ionisation energy of 5.92 eV for In₂Se₃ and N–In nearest across (its joined cell's furthest atom, of Se, moved 1.46 Å; less sure, for a rearranged joined cell)"], "bonding": "shortest distance across 2.16 Å (N–In, the film's atom first); contacts within 1.17 times their covalent radii and 0.7 Å of both atoms' shortest: N–In 2.2 per nm² at 2.16–2.20 Å, Mg–Se 5.7 per nm² at 2.56–2.98 Å", "structure": {"cell_A": [[7.203, 0.0, 0.0], [0.0, 19.316, 0.0], [0.0, 0.0, 57.6]], "symbols": "Se Se Se In Se In In In Se Se Se Se Se In In In In Se Se Se Se Se In In In Se In Se Se Se Se Se Se In Se In In In Se Se Se Se Se In In In In Se Se Se Se Se In In In Se In Se Se Se Se Se Se In Se In In In Se Se Se Se Se In In In In Se Se Se Se Se In In In Se In Se Se Se Se Se Se In Se In In In Se Se Se Se Se In In In In Se Se Se Se Se In In In Se In Se Se Se Mg N Sr N Mg Mg N Sr N Mg Mg N Sr N Mg Mg N Sr N Mg Mg N Sr N Mg Mg N Sr N Mg Mg N Sr N Mg Mg N Sr N Mg Mg N Sr N Mg Mg N Sr N Mg Mg N Sr N Mg Mg N Sr N Mg Mg N Sr N Mg Mg N Sr N Mg Mg N Sr N Mg Mg N Sr N Mg Mg N Sr N Mg Mg N Sr N Mg Mg N Sr N Mg Mg N Sr N Mg Mg N Sr N Mg Mg N Sr N Mg Mg N Sr N Mg Mg N Sr N Mg Mg N Sr N Mg Mg N Sr N Mg Mg N Sr N Mg Mg N Sr N Mg Mg N Sr N Mg Mg N Sr N Mg Mg N Sr N Mg Mg N Sr N Mg Mg N Sr N Mg Mg N Sr N Mg Mg N Sr N Mg Mg N Sr N Mg", "substrate_atoms": 120, "positions_from_the_learned_potential_A": [[2.48, 18.68, 7.69], [4.63, 10.37, 7.54], [2.42, 6.29, 7.55], [2.98, 3.97, 8.21], [5.3, 15.63, 7.84], [4.66, 0.6, 8.28], [4.36, 12.81, 8.26], [2.75, 16.02, 8.37], [5.07, 2.86, 7.28], [2.02, 13.69, 7.68], [5.8, 6.84, 9.45], [1.23, 9.59, 9.64], [1.25, 2.77, 9.69], [1.19, 6.95, 9.72], [5.76, 9.68, 9.72], [1.43, 19.25, 10.09], [6.25, 16.29, 10.09], [6.12, 12.7, 10.21], [5.99, 19.05, 10.24], [1.54, 16.51, 10.66], [5.13, 3.63, 11.65], [2.16, 12.81, 11.82], [4.76, 6.54, 11.82], [2.56, 3.28, 11.93], [2.27, 10.16, 11.94], [2.17, 6.09, 11.98], [4.66, 13.39, 12.14], [4.6, 16.05, 12.09], [2.92, 0.42, 12.16], [4.71, 9.37, 12.14], [6.08, 18.99, 13.91], [0.73, 10.05, 14.02], [6.27, 6.39, 14.04], [6.08, 3.75, 14.06], [1.41, 15.77, 14.08], [1.29, 0.53, 14.15], [1.05, 12.89, 14.23], [6.03, 16.11, 14.3], [1.4, 3.17, 14.31], [5.69, 13.27, 14.48], [2.24, 6.83, 15.74], [4.87, 9.61, 15.92], [4.67, 2.9, 16.02], [4.79, 6.97, 16.09], [2.23, 9.67, 16.12], [4.98, 0.01, 16.26], [2.41, 16.63, 16.29], [2.53, 12.55, 16.36], [2.33, 19.27, 16.46], [4.96, 16.49, 16.64], [1.51, 3.61, 17.9], [5.8, 12.83, 18.08], [1.17, 6.45, 18.08], [6.15, 3.23, 18.15], [5.92, 10.19, 18.23], [5.79, 6.12, 18.3], [1.12, 13.41, 18.32], [0.93, 16.05, 18.35], [6.48, 0.39, 18.36], [1.12, 9.34, 18.47], [2.48, 18.99, 20.15], [4.33, 10.05, 20.26], [2.67, 6.39, 20.27], [2.48, 3.75, 20.29], [5.01, 15.77, 20.32], [4.89, 0.53, 20.39], [4.65, 12.89, 20.47], [2.43, 16.11, 20.54], [5.0, 3.17, 20.54], [2.09, 13.27, 20.71], [5.84, 6.83, 21.97], [1.27, 9.61, 22.16], [1.07, 2.9, 22.26], [1.19, 6.97, 22.33], [5.83, 9.67, 22.36], [1.38, 0.01, 22.5], [6.01, 16.63, 22.52], [6.14, 12.55, 22.59], [5.93, 19.27, 22.7], [1.36, 16.49, 22.88], [5.12, 3.61, 24.14], [2.2, 12.83, 24.31], [4.77, 6.45, 24.32], [2.55, 3.23, 24.39], [2.31, 10.19, 24.47], [2.19, 6.12, 24.54], [4.72, 13.41, 24.56], [4.53, 16.05, 24.58], [2.87, 0.39, 24.6], [4.73, 9.34, 24.71], [6.15, 18.98, 26.31], [0.67, 10.1, 26.45], [6.25, 6.35, 26.51], [6.08, 3.69, 26.55], [1.45, 15.73, 26.51], [1.34, 0.53, 26.66], [1.0, 12.92, 26.69], [6.07, 16.1, 26.77], [1.42, 3.16, 26.8], [5.64, 13.28, 26.96], [2.16, 6.97, 27.74], [4.92, 9.62, 28.52], [4.79, 2.95, 28.67], [4.62, 7.01, 28.37], [2.27, 9.83, 28.45], [5.08, 0.07, 28.64], [2.53, 16.5, 28.71], [2.27, 12.51, 28.98], [2.48, 19.16, 28.92], [5.08, 16.47, 29.15], [1.67, 4.04, 30.57], [5.36, 12.62, 30.6], [0.88, 6.38, 29.88], [6.35, 2.99, 30.87], [5.83, 10.0, 30.95], [5.56, 6.16, 30.61], [0.65, 13.18, 30.95], [1.38, 15.71, 30.89], [6.73, 0.34, 30.6], [1.21, 9.03, 30.74], [0.56, 0.19, 50.32], [2.36, 1.26, 49.75], [2.37, 18.42, 47.99], [0.57, 0.15, 46.21], [2.36, 1.23, 45.66], [0.56, 0.14, 44.03], [2.36, 1.23, 43.47], [2.36, 18.39, 41.7], [0.56, 0.14, 39.94], [2.36, 1.23, 39.38], [0.56, 0.13, 37.73], [2.36, 1.23, 37.19], [2.36, 18.32, 35.44], [0.55, 0.06, 33.84], [2.33, 1.07, 33.08], [2.36, 3.41, 50.32], [4.16, 4.48, 49.75], [4.17, 2.32, 47.99], [2.37, 3.37, 46.21], [4.17, 4.45, 45.66], [2.36, 3.36, 44.03], [4.17, 4.44, 43.47], [4.17, 2.29, 41.7], [2.36, 3.36, 39.94], [4.17, 4.45, 39.38], [2.36, 3.34, 37.72], [4.18, 4.44, 37.19], [4.15, 2.2, 35.36], [2.38, 3.31, 33.85], [4.03, 4.42, 32.91], [4.16, 0.19, 50.32], [5.97, 1.26, 49.75], [5.97, 18.42, 47.99], [4.17, 0.15, 46.21], [5.97, 1.23, 45.66], [4.17, 0.14, 44.03], [5.97, 1.23, 43.47], [5.97, 18.39, 41.7], [4.17, 0.14, 39.94], [5.97, 1.23, 39.38], [4.16, 0.13, 37.74], [5.96, 1.22, 37.19], [5.97, 18.32, 35.45], [4.13, 0.05, 33.74], [5.92, 0.84, 32.97], [5.96, 3.41, 50.32], [0.56, 4.48, 49.75], [0.57, 2.32, 47.99], [5.97, 3.37, 46.21], [0.56, 4.45, 45.66], [5.97, 3.36, 44.03], [0.56, 4.44, 43.47], [0.56, 2.29, 41.7], [5.97, 3.36, 39.94], [0.56, 4.45, 39.38], [5.96, 3.35, 37.73], [0.55, 4.44, 37.19], [0.57, 2.21, 35.37], [5.95, 3.29, 33.01], [0.73, 4.46, 32.98], [0.56, 6.63, 50.32], [2.36, 7.7, 49.75], [2.37, 5.54, 47.99], [0.57, 6.58, 46.21], [2.36, 7.67, 45.66], [0.56, 6.58, 44.03], [2.36, 7.66, 43.47], [2.36, 5.51, 41.7], [0.56, 6.58, 39.94], [2.36, 7.67, 39.38], [0.56, 6.55, 37.74], [2.36, 7.68, 37.18], [2.38, 5.44, 35.42], [0.55, 6.56, 33.74], [2.34, 7.64, 33.06], [2.36, 9.85, 50.32], [4.16, 10.92, 49.75], [4.17, 8.76, 47.99], [2.37, 9.8, 46.21], [4.17, 10.89, 45.66], [2.36, 9.8, 44.03], [4.17, 10.88, 43.47], [4.17, 8.73, 41.7], [2.36, 9.8, 39.94], [4.17, 10.89, 39.38], [2.37, 9.79, 37.72], [4.19, 10.89, 37.17], [4.16, 8.68, 35.36], [2.4, 9.82, 33.87], [4.04, 11.07, 33.08], [4.16, 6.63, 50.32], [5.97, 7.7, 49.75], [5.97, 5.54, 47.99], [4.17, 6.58, 46.21], [5.97, 7.67, 45.66], [4.17, 6.58, 44.03], [5.97, 7.66, 43.47], [5.97, 5.51, 41.7], [4.17, 6.58, 39.94], [5.97, 7.67, 39.38], [4.16, 6.57, 37.73], [5.97, 7.66, 37.17], [5.96, 5.5, 35.4], [4.12, 6.54, 33.75], [5.93, 7.41, 32.93], [5.96, 9.85, 50.32], [0.56, 10.92, 49.75], [0.57, 8.76, 47.99], [5.97, 9.8, 46.21], [0.56, 10.89, 45.66], [5.97, 9.8, 44.03], [0.56, 10.88, 43.47], [0.56, 8.73, 41.7], [5.97, 9.8, 39.94], [0.56, 10.89, 39.38], [5.96, 9.79, 37.73], [0.55, 10.88, 37.17], [0.6, 8.65, 35.45], [5.88, 9.75, 33.11], [0.76, 10.73, 32.97], [0.56, 13.07, 50.32], [2.36, 14.14, 49.75], [2.37, 11.98, 47.99], [0.57, 13.02, 46.21], [2.36, 14.11, 45.66], [0.56, 13.02, 44.03], [2.36, 14.1, 43.47], [2.36, 11.95, 41.7], [0.56, 13.02, 39.94], [2.36, 14.11, 39.38], [0.57, 13.02, 37.76], [2.35, 14.08, 37.22], [2.36, 11.96, 35.45], [0.73, 12.92, 33.16], [2.52, 14.25, 33.07], [2.36, 16.29, 50.32], [4.16, 17.36, 49.75], [4.17, 15.2, 47.99], [2.37, 16.24, 46.21], [4.17, 17.33, 45.66], [2.36, 16.24, 44.03], [4.17, 17.32, 43.47], [4.17, 15.17, 41.7], [2.36, 16.24, 39.94], [4.17, 17.33, 39.38], [2.36, 16.23, 37.75], [4.18, 17.31, 37.25], [4.18, 15.16, 35.49], [2.4, 16.22, 33.94], [4.16, 17.24, 33.12], [4.16, 13.07, 50.32], [5.97, 14.14, 49.75], [5.97, 11.98, 47.99], [4.17, 13.02, 46.21], [5.97, 14.11, 45.66], [4.17, 13.02, 44.03], [5.97, 14.1, 43.47], [5.97, 11.95, 41.7], [4.17, 13.02, 39.94], [5.97, 14.11, 39.38], [4.16, 13.02, 37.76], [5.98, 14.06, 37.2], [5.94, 12.0, 35.47], [4.16, 13.05, 33.9], [5.78, 14.1, 32.96], [5.96, 16.29, 50.32], [0.56, 17.36, 49.75], [0.57, 15.2, 47.99], [5.97, 16.24, 46.21], [0.56, 17.33, 45.66], [5.97, 16.24, 44.03], [0.56, 17.32, 43.47], [0.56, 15.17, 41.7], [5.97, 16.24, 39.94], [0.56, 17.33, 39.38], [5.97, 16.23, 37.77], [0.55, 17.29, 37.22], [0.56, 15.2, 35.41], [5.95, 16.16, 33.72], [0.55, 17.23, 33.01]], "relaxed_positions_A": [[2.48, 18.68, 7.69], [4.63, 10.37, 7.54], [2.42, 6.29, 7.55], [2.98, 3.97, 8.21], [5.3, 15.63, 7.84], [4.66, 0.6, 8.28], [4.36, 12.81, 8.26], [2.75, 16.02, 8.37], [5.07, 2.86, 7.28], [2.02, 13.69, 7.68], [5.8, 6.84, 9.45], [1.23, 9.59, 9.64], [1.25, 2.77, 9.69], [1.19, 6.95, 9.72], [5.76, 9.68, 9.72], [1.43, 19.25, 10.09], [6.25, 16.29, 10.09], [6.12, 12.7, 10.21], [5.99, 19.05, 10.24], [1.54, 16.51, 10.66], [5.13, 3.63, 11.65], [2.16, 12.81, 11.82], [4.76, 6.54, 11.82], [2.56, 3.28, 11.93], [2.27, 10.16, 11.94], [2.17, 6.09, 11.98], [4.66, 13.39, 12.14], [4.6, 16.05, 12.09], [2.92, 0.42, 12.16], [4.71, 9.37, 12.14], [6.08, 18.99, 13.91], [0.73, 10.05, 14.02], [6.27, 6.39, 14.04], [6.08, 3.75, 14.06], [1.41, 15.77, 14.08], [1.29, 0.53, 14.15], [1.05, 12.89, 14.23], [6.03, 16.11, 14.3], [1.4, 3.17, 14.31], [5.69, 13.27, 14.48], [2.24, 6.83, 15.74], [4.87, 9.61, 15.92], [4.67, 2.9, 16.02], [4.79, 6.97, 16.09], [2.23, 9.67, 16.12], [4.98, 0.01, 16.26], [2.41, 16.63, 16.29], [2.53, 12.55, 16.36], [2.33, 19.27, 16.46], [4.96, 16.49, 16.64], [1.51, 3.61, 17.9], [5.8, 12.83, 18.08], [1.17, 6.45, 18.08], [6.15, 3.23, 18.15], [5.92, 10.19, 18.23], [5.79, 6.12, 18.3], [1.12, 13.41, 18.32], [0.93, 16.05, 18.35], [6.48, 0.39, 18.36], [1.12, 9.34, 18.47], [2.48, 18.99, 20.15], [4.33, 10.05, 20.26], [2.67, 6.39, 20.27], [2.48, 3.75, 20.29], [5.01, 15.77, 20.32], [4.89, 0.53, 20.39], [4.65, 12.89, 20.47], [2.43, 16.11, 20.54], [5.0, 3.17, 20.54], [2.09, 13.27, 20.71], [5.84, 6.83, 21.97], [1.27, 9.61, 22.16], [1.07, 2.9, 22.26], [1.19, 6.97, 22.33], [5.83, 9.67, 22.36], [1.38, 0.01, 22.5], [6.01, 16.63, 22.52], [6.14, 12.55, 22.59], [5.93, 19.27, 22.7], [1.36, 16.49, 22.88], [5.12, 3.61, 24.14], [2.2, 12.83, 24.31], [4.77, 6.45, 24.32], [2.55, 3.23, 24.39], [2.31, 10.19, 24.47], [2.19, 6.12, 24.54], [4.72, 13.41, 24.56], [4.53, 16.05, 24.58], [2.87, 0.39, 24.6], [4.73, 9.34, 24.71], [6.14, 18.99, 26.31], [0.68, 10.09, 26.45], [6.26, 6.37, 26.49], [6.07, 3.71, 26.56], [1.44, 15.73, 26.5], [1.33, 0.53, 26.66], [1.0, 12.92, 26.7], [6.06, 16.1, 26.78], [1.42, 3.17, 26.8], [5.63, 13.27, 26.96], [2.16, 6.98, 27.74], [4.95, 9.64, 28.52], [4.78, 2.98, 28.66], [4.62, 7.04, 28.36], [2.3, 9.84, 28.46], [5.08, 0.1, 28.65], [2.52, 16.5, 28.71], [2.27, 12.52, 28.99], [2.47, 19.16, 28.91], [5.08, 16.46, 29.15], [1.63, 4.05, 30.54], [5.37, 12.63, 30.56], [0.86, 6.39, 29.88], [6.33, 3.01, 30.88], [5.83, 10.02, 30.97], [5.55, 6.21, 30.6], [0.65, 13.19, 30.97], [1.33, 15.73, 30.86], [6.72, 0.36, 30.59], [1.22, 9.03, 30.72], [0.56, 0.19, 50.35], [2.36, 1.26, 49.77], [2.37, 18.42, 48.01], [0.57, 0.15, 46.24], [2.37, 1.23, 45.69], [0.57, 0.14, 44.06], [2.37, 1.22, 43.5], [2.37, 18.39, 41.73], [0.56, 0.14, 39.96], [2.37, 1.23, 39.4], [0.56, 0.13, 37.76], [2.37, 1.23, 37.2], [2.35, 18.33, 35.44], [0.56, 0.07, 33.84], [2.34, 1.09, 33.1], [2.36, 3.41, 50.35], [4.17, 4.48, 49.77], [4.17, 2.32, 48.01], [2.37, 3.37, 46.24], [4.17, 4.45, 45.69], [2.37, 3.36, 44.06], [4.17, 4.44, 43.5], [4.17, 2.29, 41.73], [2.37, 3.36, 39.96], [4.17, 4.45, 39.4], [2.36, 3.34, 37.74], [4.18, 4.44, 37.2], [4.14, 2.19, 35.39], [2.38, 3.31, 33.87], [4.03, 4.42, 32.95], [4.16, 0.19, 50.35], [5.97, 1.26, 49.77], [5.97, 18.42, 48.01], [4.17, 0.15, 46.24], [5.97, 1.23, 45.69], [4.17, 0.14, 44.06], [5.97, 1.22, 43.5], [5.97, 18.39, 41.73], [4.17, 0.14, 39.96], [5.97, 1.23, 39.4], [4.17, 0.13, 37.76], [5.97, 1.22, 37.2], [5.97, 18.33, 35.45], [4.13, 0.05, 33.77], [5.92, 0.85, 32.98], [5.97, 3.41, 50.35], [0.56, 4.48, 49.77], [0.57, 2.32, 48.01], [5.97, 3.37, 46.24], [0.56, 4.45, 45.69], [5.97, 3.36, 44.06], [0.56, 4.44, 43.5], [0.56, 2.29, 41.73], [5.97, 3.36, 39.96], [0.56, 4.45, 39.4], [5.97, 3.35, 37.76], [0.55, 4.44, 37.2], [0.58, 2.2, 35.38], [5.95, 3.3, 33.02], [0.74, 4.46, 32.99], [0.56, 6.63, 50.35], [2.36, 7.7, 49.77], [2.37, 5.54, 48.01], [0.57, 6.58, 46.24], [2.37, 7.67, 45.69], [0.57, 6.58, 44.06], [2.37, 7.66, 43.5], [2.37, 5.51, 41.73], [0.56, 6.58, 39.96], [2.37, 7.67, 39.4], [0.57, 6.56, 37.76], [2.36, 7.68, 37.2], [2.38, 5.43, 35.44], [0.56, 6.56, 33.74], [2.35, 7.62, 33.09], [2.36, 9.85, 50.35], [4.17, 10.92, 49.77], [4.17, 8.76, 48.01], [2.37, 9.8, 46.24], [4.17, 10.89, 45.69], [2.37, 9.8, 44.06], [4.17, 10.88, 43.5], [4.17, 8.73, 41.73], [2.37, 9.8, 39.96], [4.17, 10.89, 39.4], [2.38, 9.79, 37.74], [4.19, 10.89, 37.18], [4.16, 8.68, 35.38], [2.4, 9.82, 33.89], [4.03, 11.06, 33.1], [4.16, 6.63, 50.35], [5.97, 7.7, 49.77], [5.97, 5.54, 48.01], [4.17, 6.58, 46.24], [5.97, 7.67, 45.69], [4.17, 6.58, 44.06], [5.97, 7.66, 43.5], [5.97, 5.51, 41.73], [4.17, 6.58, 39.96], [5.97, 7.67, 39.4], [4.16, 6.57, 37.75], [5.97, 7.66, 37.18], [5.96, 5.51, 35.43], [4.12, 6.53, 33.77], [5.93, 7.41, 32.95], [5.97, 9.85, 50.35], [0.56, 10.92, 49.77], [0.57, 8.76, 48.01], [5.97, 9.8, 46.24], [0.56, 10.89, 45.69], [5.97, 9.8, 44.06], [0.56, 10.88, 43.5], [0.56, 8.73, 41.73], [5.97, 9.8, 39.96], [0.56, 10.89, 39.4], [5.97, 9.79, 37.76], [0.55, 10.88, 37.18], [0.61, 8.65, 35.46], [5.88, 9.75, 33.11], [0.77, 10.73, 32.99], [0.56, 13.07, 50.35], [2.36, 14.14, 49.77], [2.37, 11.98, 48.01], [0.57, 13.02, 46.24], [2.37, 14.11, 45.69], [0.57, 13.02, 44.06], [2.37, 14.1, 43.5], [2.37, 11.95, 41.73], [0.56, 13.02, 39.96], [2.37, 14.11, 39.4], [0.57, 13.03, 37.79], [2.35, 14.08, 37.24], [2.36, 11.96, 35.48], [0.73, 12.92, 33.16], [2.52, 14.25, 33.09], [2.36, 16.29, 50.35], [4.17, 17.36, 49.77], [4.17, 15.2, 48.01], [2.37, 16.24, 46.24], [4.17, 17.32, 45.69], [2.37, 16.24, 44.06], [4.17, 17.32, 43.5], [4.17, 15.17, 41.73], [2.37, 16.24, 39.96], [4.17, 17.32, 39.4], [2.36, 16.23, 37.77], [4.18, 17.31, 37.26], [4.18, 15.17, 35.51], [2.39, 16.22, 33.95], [4.15, 17.24, 33.15], [4.16, 13.07, 50.35], [5.97, 14.14, 49.77], [5.97, 11.98, 48.01], [4.17, 13.02, 46.24], [5.97, 14.11, 45.69], [4.17, 13.02, 44.06], [5.97, 14.1, 43.5], [5.97, 11.95, 41.73], [4.17, 13.02, 39.96], [5.97, 14.11, 39.4], [4.16, 13.02, 37.78], [5.98, 14.06, 37.21], [5.94, 12.01, 35.49], [4.16, 13.05, 33.91], [5.76, 14.13, 32.97], [5.97, 16.29, 50.35], [0.56, 17.36, 49.77], [0.57, 15.2, 48.01], [5.97, 16.24, 46.24], [0.56, 17.32, 45.69], [5.97, 16.24, 44.06], [0.56, 17.32, 43.5], [0.56, 15.17, 41.73], [5.97, 16.24, 39.96], [0.56, 17.32, 39.4], [5.97, 16.24, 37.79], [0.55, 17.29, 37.23], [0.56, 15.23, 35.43], [5.95, 16.17, 33.74], [0.56, 17.23, 33.03]], "largest_force_eV_per_A": 0.032}, "run_times": ["structure search with the learned potential PET-MAD and D3 (300 atoms): 847 s on 16 vCPUs (AMD EPYC).", "r²SCAN+rVV10 potentials and edges of a bulk crystal in our DFT code, 2 runs (5 to 30 atoms): 6 to 32 s each on 16 vCPUs (AMD EPYC).", "HSE06 band edges of a bulk crystal in our DFT code (30 atoms): 81 s on 60 vCPUs (Intel Xeon).", "HSE06 band edges of a bulk crystal in our DFT code (5 atoms): 9 s on 16 vCPUs (Intel Xeon).", "r²SCAN+rVV10 relaxation of a slab in our DFT code, 6 runs (120 to 300 atoms): 472 to 4,845 s each on 16 vCPUs (AMD EPYC, Intel Xeon).", "r²SCAN+rVV10 single point of a slab in our DFT code, 2 runs (300 atoms): 609 to 886 s each on 60 vCPUs (AMD EPYC, Intel Xeon).", "r²SCAN+rVV10 single point of a slab in our DFT code, 3 runs (120 to 180 atoms): 211 to 782 s each on 16 vCPUs (AMD EPYC, Intel Xeon)."]}